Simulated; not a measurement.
{"formula": "Ba4HfRu3O12", "space_group": "R-3m", "property": "orbital make-up of the electronic states", "method": {"name": "r²SCAN, with Löwdin's projections of the states", "program": "our DFT code", "known_error": "In our tests on 61 crystals, our DFT code and VASP agreed within 0.05 eV on a centre and 1 point on a share nine times in ten, but another choice of orbitals often changes a share by 10 to 60% of itself, and typically moves a centre by 0.1 eV, or by 0.3 for an early metal's d and 0.7 for a metal's p."}, "notes": ["Our DFT code projects the states on free atoms' orbitals, made orthogonal by Löwdin's method, and our own script averages over energy, so counts and shares are approximate.", "A shell's centre is the mean energy of the middle 80% of its filled states, over all its element's atoms, and its marks are the means around their 10% and 90% points. Its count includes its share of the bonds, so a formally empty shell has one too.", "What a shell has below the lowest energy that is counted, as in the 2s bands of N, O and F, is left out, so its count can be short.", "Energies are from the valence-band top, and states are counted down to −12 eV, or −17 for Ba 5p. A shell may have gaps between its marks, so its centre is a mean and needn't be a level. Weight in a distant band can pull a mark far out, and the centre too.", "The shares of the highest filled and the lowest empty state are means over any states that are degenerate with them. Those within 0.3 eV can differ, since a flatter band nearby can outweigh that state.", "The rest of the states lies in shells that aren't named, such as most elements' outer s, or in no orbital, as between the atoms. Most metals' empty p shells aren't projected on, so their neighbours' counts and shares take in part of that weight.", "The empty d shell of Ba is projected on for the shares, and not for the counts.", "The d shell of Ba is wide enough to take in part of the neighbours' states, so its weight in the filled states can be too high.", "These states are calculated without spin–orbit coupling, which would split Ba 5p and Hf 5d.", "The remaining notes are on the crystal's structure and ground state.", "The magnetic orders were compared without spin–orbit coupling, which is strong on Ru, and can change which is lowest.", "r²SCAN can choose the wrong magnetic order, or give one to a crystal that really has none."], "caution": "The crystal's structure or ground state is in some doubt; see the notes after the results.", "values": {"filled_shells": {"Ba 5p": {"electrons_per_atom": 5.9, "centre_eV": -12.24, "lower_mark_eV": -12.6, "upper_mark_eV": -11.1}, "Hf 5d": {"electrons_per_atom": 1.8, "centre_eV": -4.5, "lower_mark_eV": -6.4, "upper_mark_eV": -2.2}, "Ru 4d": {"electrons_per_atom": 5.9, "centre_eV": -3.75, "lower_mark_eV": -6.5, "upper_mark_eV": -0.2}, "O 2p": {"electrons_per_atom": 5.0, "centre_eV": -3.83, "lower_mark_eV": -6.1, "upper_mark_eV": -1.8}}, "shares_within_0.3_eV_of_the_valence_band_top_percent": {"Ru 4d": 67, "O 2p": 29, "Ba 5d": 2, "the rest": 2}, "shares_within_0.3_eV_of_the_conduction_band_bottom_percent": {"Ru 4d": 62, "O 2p": 31, "Ba 5d": 3, "Hf 5d": 2, "the rest": 2}, "shares_of_the_highest_filled_state_percent": {"Ru 4d": 63, "O 2p": 34, "Ba 5d": 1, "the rest": 1}, "shares_of_the_lowest_empty_state_percent": {"Ru 4d": 61, "O 2p": 28, "Ba 5d": 5, "Hf 5d": 3, "the rest": 3}}, "structure": {"cell": {"a": 5.8, "c": 28.844}, "sites": [["Ba", "6c", 0, 0, 0.1288], ["Ba", "6c", 0, 0, 0.2867], ["Hf", "3a", 0, 0, 0], ["Ru", "3b", 0, 0, 0.5], ["Ru", "6c", 0, 0, 0.4125], ["O", "18h", 0.1553, 0.8447, 0.4555], ["O", "18h", 0.1641, 0.8359, 0.6259]], "relaxed_in": "r²SCAN", "starting_structure": "a guess, made by putting other elements into another crystal's structure, and relaxing or resizing it with learned potentials"}, "ground_state": {"method": "r²SCAN", "program": "our DFT code", "energy_above_hull_meV_per_atom": 0, "magnetic_order": "antiferromagnetic", "kind_of_order_is_decided_in_this_method": false}, "notes_on_the_results": {"notes": ["The highest energy at which Ba 5p holds most of the states is −11.80 eV, and the next band begins 0.25 eV above that.", "The remaining notes are on the crystal's structure and ground state.", "The magnetic order is undecided, since the states that were compared may fill their orbitals differently.", "Without a U, the gap in r²SCAN of a compound with moments on an open d shell can be several times too narrow."]}, "run_times": {"this_property": ["Our DFT code, r²SCAN single point with density of states, 2 runs (40 atoms, 45 k-points, 360-point k-mesh for the density of states, spin-polarised): 7.7 to 8.9 min each on 16 vCPUs (AMD EPYC).", "Of these, the runs added for the analysis of the shells (methods run: r²SCAN) used 2.1 vCPU-hours.", "Of these, the runs added for the analysis of the band edges (methods run: r²SCAN) used 2.4 vCPU-hours.", "A calculation may also rest on runs that weren't added for it."]}}